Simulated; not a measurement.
{"series": "Adsorption of H2 on hydroxylated HfO₂", "what_changes": "its form and face", "about": "These values are gathered from the members' own records, and the series may have further members that aren't given here. A pair of members is compared in the methods that have both. The methods disagree on it if two put it in opposite orders, each by more than any stated margin, and it's otherwise too close to tell if one is within that margin. Signs are counted likewise. A percentage is null where the mean size is within the margin. Agreement between methods doesn't show that they're right.", "quantities": [{"quantity": "adsorption energy, in eV", "methods_and_checks": ["Plane-wave PAW DFT, with one adsorbate in a periodic slab's cell. A learned potential proposed the poses, r²SCAN+rVV10 relaxed the best, and the other functionals took its lowest structure, which they relaxed again on metals and left as it was elsewhere, so another form may be lower in them. Each value is for the lowest structure found in which the adsorbate stays whole, counted from the clean slab and the free adsorbate, and is negative for binding. A member that reacted in every start, or in effect in its lowest structure, is missing. Reactions weren't searched for and no barrier was calculated, so a member with no remark on a lower product may be only metastable too. Members can also differ in their cell, as each one's coverage shows, and unlike surfaces in their slab's thickness and in how fully they're ended."], "members": [{"member": "hydroxylated monoclinic HfO₂(-111), with 2.3 terminal OH and 2.3 bridging OH per nm²", "note": "0.8 per nm²; H partly bonded to the surface's Hf at 2.53 Å; its class is unchecked against measurements", "r²SCAN+rVV10": -0.2, "rev-vdW-DF2": -0.14, "RPBE-D3": -0.13, "HSE06-D3": -0.2, "ωB97M-V": -0.21}, {"member": "hydroxylated monoclinic HfO₂(001), with 7.6 bridging OH per nm²", "note": "0.9 per nm²; no bond to the surface; its class is unchecked against measurements", "r²SCAN+rVV10": -0.13, "rev-vdW-DF2": -0.09, "RPBE-D3": -0.13, "HSE06-D3": -0.13, "ωB97M-V": -0.14}, {"member": "amorphous HfO₂ with 6.7 OH per nm²", "note": "0.8 per nm²; no bond to the surface, reaching below the outermost atoms; its class is unchecked against measurements", "r²SCAN+rVV10": -0.13, "rev-vdW-DF2": -0.1, "RPBE-D3": -0.13, "HSE06-D3": -0.15, "ωB97M-V": -0.15}], "agreement": {"margin": 0.05, "all methods": {"on_each_member's_sign": {"agree": 3, "disagree": 0}, "on_each_pair's_order": {"agree": 0, "disagree": 0, "too_close_to_tell": 3}}, "rev-vdW-DF2 against r²SCAN+rVV10": {"on_each_member's_sign": {"agree": 3, "disagree": 0}, "on_each_pair's_order": {"agree": 0, "disagree": 0, "too_close_to_tell": 3}, "mean_difference": 0.0433, "mean_absolute_difference_as_percent_of_the_mean_size": 28.3, "mean_absolute_difference_in_changes_between_members_as_percent_of_their_mean_size": null}, "RPBE-D3 against r²SCAN+rVV10": {"on_each_member's_sign": {"agree": 3, "disagree": 0}, "on_each_pair's_order": {"agree": 0, "disagree": 0, "too_close_to_tell": 3}, "mean_difference": 0.0233, "mean_absolute_difference_as_percent_of_the_mean_size": 15.2, "mean_absolute_difference_in_changes_between_members_as_percent_of_their_mean_size": null}, "HSE06-D3 against r²SCAN+rVV10": {"on_each_member's_sign": {"agree": 3, "disagree": 0}, "on_each_pair's_order": {"agree": 1, "disagree": 0, "too_close_to_tell": 2}, "mean_difference": -0.00667, "mean_absolute_difference_as_percent_of_the_mean_size": 4.3, "mean_absolute_difference_in_changes_between_members_as_percent_of_their_mean_size": null}, "ωB97M-V against r²SCAN+rVV10": {"on_each_member's_sign": {"agree": 3, "disagree": 0}, "on_each_pair's_order": {"agree": 2, "disagree": 0, "too_close_to_tell": 1}, "mean_difference": -0.0133, "mean_absolute_difference_as_percent_of_the_mean_size": 8.7, "mean_absolute_difference_in_changes_between_members_as_percent_of_their_mean_size": null}}}]}